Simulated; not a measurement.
{"series": "Pairs of a vacancy of Ga with a defect on a site of Ga in zinc-blende GaP, at the charge -2", "what_changes": "the partner", "about": "These values are gathered from the members' own records, and the series may have further members that aren't given here. A pair of members is compared in the methods that have both. The methods disagree on it if two put it in opposite orders, each by more than any stated margin, and it's otherwise too close to tell if one is within that margin. Signs are counted likewise. A percentage is null where the mean size is within the margin. Agreement between methods doesn't show that they're right.", "quantities": [{"quantity": "the relaxation volume with the Fermi level tied to the valence band's edge, in Å³", "methods_and_checks": ["Plane-wave PAW DFT, from supercells' stresses, with each method on its own lattice. Against measurements, and as a share of their mean size, HSE06 missed the volumes of 12 dopants in Si, Ge, GaAs and diamond by 20% on average, the pressure shifts of 16 levels in Si, Ge, GaAs and InP by 19%, and the traceless dipoles of 6 defects in Si and diamond by 26%, with every clear sign right. Most of those levels' shifts are largely the band's own. No other host was checked, and so no oxide or nitride."], "members": [{"member": "Cd on a site of Ga", "HSE06": -11.6, "DD-r²SCAN": -10.6, "r²SCAN": -11.0}, {"member": "Mg on a site of Ga", "HSE06": -14.0, "DD-r²SCAN": -12.7, "r²SCAN": -13.1}, {"member": "Si on a site of Ga", "HSE06": -17.2, "DD-r²SCAN": -15.9, "r²SCAN": -16.4}], "agreement": {"margin": 0.7, "all methods": {"on_each_member's_sign": {"agree": 3, "disagree": 0}, "on_each_pair's_order": {"agree": 3, "disagree": 0}}, "DD-r²SCAN against HSE06": {"on_each_member's_sign": {"agree": 3, "disagree": 0}, "on_each_pair's_order": {"agree": 3, "disagree": 0}, "mean_difference": 1.2, "mean_absolute_difference_as_percent_of_the_mean_size": 8.4, "mean_absolute_difference_in_changes_between_members_as_percent_of_their_mean_size": 5.4}, "r²SCAN against HSE06": {"on_each_member's_sign": {"agree": 3, "disagree": 0}, "on_each_pair's_order": {"agree": 3, "disagree": 0}, "mean_difference": 0.767, "mean_absolute_difference_as_percent_of_the_mean_size": 5.4, "mean_absolute_difference_in_changes_between_members_as_percent_of_their_mean_size": 5.4}}}]}